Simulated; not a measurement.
{"property": "segregation of a dopant, solute or vacancy to a planar fault", "host": "RhAl", "host_structure": "B2", "fault": "antiphase boundary on (1 1 0), with a shift of 1/2[1 -1 1]", "guest": "Al on a site of Rh", "series": ["Guests on sites of Rh at the antiphase boundary on (1 1 0), with a shift of 1/2[1 -1 1] in B2 RhAl"], "definition": "A segregation energy is that of the cell with the guest at a site, less that with it at the reference, 11.6 Å from the fault's middle. A negative one means that the fault binds the guest. As the clean fault relaxed, its two sides moved 0.8 Å sideways from the ideal structure's.", "method": "r²SCAN, with plane waves and PAW, in a fixed periodic cell of 132 sites, in which the faults lie 23 Å apart and the guest 8.4 Å from its images. The learned potential PET-MAD, which knows no charge, relaxed 15 starts, with the guest or its neighbours pushed off each site. r²SCAN relaxed every atom, from each ideal site, keeping each start's symmetry. The plane waves faded out smoothly about a cutoff of 450 eV, with Gaussian smearing of 0.2 eV, and energies are taken to zero width. It was relaxed on 3×3×1 k-points, and its energy is on 9×8×2. The DFT code's search for lower electronic states ran on each final structure, on the coarser mesh, and included magnetic ones. PBEsol and RPBE repeated the main sites as single points on r²SCAN's structures, at 360 and 360 eV. The structures were scaled by 0.998 for PBEsol and 1.014 for RPBE, which brings the pure host to that functional's own volume. There is no spin–orbit coupling, and no vibration or temperature. Neighbours are listed out to 3.15 Å, or to 1.22 times the nearest one's distance if that is more.", "known_errors": "These segregation energies haven't been checked against measurements. Wider or longer cells, or denser k-meshes, moved the energies of ten substitutional solutes in nonmagnetic elemental metals by 0.005 eV (5%) on average, and at most by 0.02. Larger cells weren't tried in compounds. A search with three times the starts and no symmetry changed one of 13 cases drawn at random, none of them an interstitial, by over 0.01 eV. That was Ni in TiN, by 0.06, which can leave its site in several directions. A metal's expansion is an estimate, corrected by the finer mesh's stress and a guessed stiffness, and can differ by 0.05 Å from its relaxed structure's.", "segregation_energy_on_the_site_nearest_the_fault's_middle_eV": {"r2SCAN": -1.397, "PBEsol": -1.35, "RPBE": -1.263}, "agreement": "The methods agree on the sign. They span 0.134, or 10% of their mean size.", "sites": [{"height_ang": 1.15, "segregation_energy_eV": {"r2SCAN": -1.397, "PBEsol": -1.35, "RPBE": -1.263}, "r2SCAN": {"without_the_guest": {"neighbours_ang": "2 Al at 2.518, 1 Al at 2.560, 2 Al at 2.568, 2 Al at 2.594, 1 Rh at 2.924, 2 Rh at 2.979, 2 Rh at 2.995, 1 Rh at 3.028", "bader_charge_e": -2.16}, "neighbours_ang": "2 Al at 2.635, 1 Al at 2.680, 2 Rh at 2.689, 2 Al at 2.766, 2 Al at 2.798, 1 Rh at 2.878, 1 Rh at 2.884, 1 Rh at 2.921, 1 Rh at 3.068", "move_off_the_site_ang": 0.27, "bader_charge_e": 1.04, "segregation_on_the_coarser_mesh_eV": -1.425}}, {"height_ang": 3.26, "segregation_energy_eV": {"r2SCAN": -0.404, "PBEsol": -0.383, "RPBE": -0.378}, "r2SCAN": {"without_the_guest": {"neighbours_ang": "2 Al at 2.539, 4 Al at 2.580, 2 Al at 2.648, 1 Rh at 2.924, 1 Rh at 2.955, 1 Rh at 2.972, 2 Rh at 2.979, 1 Rh at 3.028", "bader_charge_e": -2.08}, "neighbours_ang": "2 Al at 2.667, 2 Al at 2.675, 2 Al at 2.682, 1 Rh at 2.695, 2 Al at 2.723, 1 Rh at 2.868, 2 Rh at 2.914, 1 Rh at 2.998, 1 Rh at 3.030", "move_off_the_site_ang": 0.15, "bader_charge_e": 1.0, "segregation_on_the_coarser_mesh_eV": -0.438}}, {"height_ang": 5.34, "segregation_energy_eV": {"r2SCAN": -0.102}, "r2SCAN": {"without_the_guest": {"neighbours_ang": "2 Al at 2.559, 4 Al at 2.580, 2 Al at 2.621, 1 Rh at 2.955, 2 Rh at 2.971, 3 Rh at 2.978", "bader_charge_e": -2.09}, "neighbours_ang": "4 Al at 2.651, 2 Al at 2.659, 2 Al at 2.692, 1 Rh at 2.816, 1 Rh at 2.852, 1 Rh at 2.914, 1 Rh at 2.919, 1 Rh at 2.999, 1 Rh at 3.015", "move_off_the_site_ang": 0.1, "bader_charge_e": 1.0, "segregation_on_the_coarser_mesh_eV": -0.122}}, {"height_ang": 9.54, "segregation_energy_eV": {"r2SCAN": -0.01}, "r2SCAN": {"without_the_guest": {"neighbours_ang": "6 Al at 2.579, 2 Al at 2.587, 3 Rh at 2.974, 3 Rh at 2.979", "bader_charge_e": -2.13}, "neighbours_ang": "6 Al at 2.648, 2 Al at 2.659, 2 Rh at 2.918, 2 Rh at 2.922, 2 Rh at 2.950", "move_off_the_site_ang": 0.02, "bader_charge_e": 0.89, "segregation_on_the_coarser_mesh_eV": -0.02}}, {"height_ang": 11.64, "role": "the reference", "stands_at_eV": 0.0, "r2SCAN": {"without_the_guest": {"neighbours_ang": "8 Al at 2.580, 6 Rh at 2.978", "bader_charge_e": -2.14}, "neighbours_ang": "4 Al at 2.647, 4 Al at 2.653, 2 Rh at 2.922, 4 Rh at 2.936", "move_off_the_site_ang": 0.0, "bader_charge_e": 0.87}}], "relaxation_volume_at_the_reference_from_the_cell's_pressure_r2SCAN_ang3": 3.8, "clean_fault_r2SCAN": {"energy_mJ_per_m2": 744, "expansion_along_the_normal_ang": 0.2, "volume_for_each_site_ang3": 13.33}, "perfect_crystal_r2SCAN": {"space_group": "Pm-3m (221)", "unstrained_cell_to_which_the_indices_refer": {"a_ang": 2.979, "b_ang": 2.979, "c_ang": 2.979, "alpha": 90.0, "beta": 90.0, "gamma": 90.0}, "bulk_modulus_at_fixed_shape_and_sites_GPa": 213}, "structures_r2SCAN": {"about": "The atoms are those nearest the guest, in Å from it, with z along the fault's normal.", "cell_ang": [[0.0, 8.425, 0.0], [-8.936, 0.0, 0.0], [-1.489, 0.828, 23.366]], "at_a_height_of_1.15_ang": ["Al 0.000 0.000 0.000", "Al 1.600 -2.090 0.110", "Al -1.601 -2.090 0.109", "Al -0.006 1.388 -2.292", "Rh 1.461 -0.776 -2.118", "Rh -1.466 -0.776 -2.119", "Al 1.532 0.094 2.302", "Al -1.533 0.094 2.301", "Al -1.549 2.327 0.101", "Al 1.549 2.328 0.101", "Rh 2.865 0.169 0.219", "Rh -2.870 0.169 0.221", "Rh 0.000 -1.934 2.189", "Rh 0.000 2.130 2.207", "Al -0.005 -2.903 -2.104", "Al 2.977 1.310 -2.113", "Al -2.985 1.310 -2.113", "Rh -0.001 -4.062 0.192", "Rh 2.986 -2.011 2.299", "Rh -2.986 -2.011 2.300", "Al -0.004 -0.747 -4.220", "Rh 1.488 3.404 -2.209", "Rh -1.494 3.404 -2.210", "Rh 2.976 2.196 2.293", "Rh -2.976 2.196 2.294", "Rh -0.001 0.086 4.368", "Al 2.997 -2.916 -2.128", "Al -3.007 -2.916 -2.127", "Rh 1.501 1.353 -4.316", "Rh -1.511 1.352 -4.316"], "at_the_reference": ["Al 0.000 0.000 0.000", "Al -1.526 2.162 0.000", "Al -1.526 -2.162 0.000", "Al 1.526 2.162 0.000", "Al 1.526 -2.162 0.000", "Al -1.527 0.000 2.169", "Al -1.528 0.000 -2.169", "Al 1.528 0.000 2.169", "Al 1.527 0.000 -2.169", "Rh 2.922 0.000 0.000", "Rh -2.922 0.000 0.000", "Rh 0.000 2.076 -2.075", "Rh 0.000 -2.076 2.075", "Rh 0.000 -2.077 -2.076", "Rh 0.000 2.077 2.076", "Rh 0.000 4.213 0.000", "Rh 0.000 0.000 -4.214", "Rh 0.000 0.000 4.214", "Rh -2.983 2.109 2.111", "Rh -2.983 -2.109 2.110", "Rh 2.983 2.109 -2.110", "Rh 2.983 -2.109 -2.111", "Rh 2.983 2.109 2.110", "Rh -2.983 2.109 -2.110", "Rh 2.983 -2.109 2.110", "Rh -2.983 -2.109 -2.110"]}, "run_times": ["r²SCAN relaxation of the perfect crystal, in the DFT code (2 atoms): 13 s on 8 vCPUs (AMD EPYC).", "a search of a boundary's structures on the learned potential PET-MAD (22 atoms): 45 s on 16 vCPUs (AMD EPYC).", "r²SCAN relaxation of a fault, with single points of it and of the perfect crystal, in the DFT code (22 atoms): 514 s on 16 vCPUs (AMD EPYC).", "a search of a guest's sites and forms on the learned potential PET-MAD (132 atoms): 68 s on 16 vCPUs (Intel Xeon).", "r²SCAN runs of the wide cell without a guest, in the DFT code, 2 runs (132 atoms): 329 to 349 s each on 16 vCPUs (AMD EPYC, Intel Xeon).", "r²SCAN relaxation and single point of a guest at one site, in the DFT code, 5 runs (132 atoms): 1,282 to 1,744 s each on 16 vCPUs (AMD EPYC 9755, Intel Xeon 6975P-C).", "PBEsol search for the perfect crystal's volume, in the DFT code (2 atoms): 5 s on 8 vCPUs (AMD EPYC).", "PBEsol single points on r²SCAN's structures, in the DFT code, 3 runs (132 atoms): 622 to 910 s each on 16 vCPUs (AMD EPYC 9755, Intel Xeon, Intel Xeon 6975P-C).", "RPBE search for the perfect crystal's volume, in the DFT code (2 atoms): 7 s on 8 vCPUs (AMD EPYC).", "RPBE single points on r²SCAN's structures, in the DFT code, 3 runs (132 atoms): 503 to 1,627 s each on 16 vCPUs (Intel Xeon)."]}